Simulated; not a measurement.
{"material": "I4mm BaSrTi₂O₆(100) [perovskite (110)] on Cmc2₁ Bi₂SiO₅(110)", "family": "junctions of semiconductors and insulators", "design": {"substrate": "Bi2SiO5", "film": "BaSrTi2O6", "fit": 1}, "method": "One abrupt interface between two stoichiometric slabs in vacuum, at 0 K, with the film strained to the substrate. Indices are on the axes of each space group's standard setting. Each crystal was relaxed beforehand in r²SCAN+rVV10 in VASP. The learned potential PET-MAD ranked its faces and endings, and with D3 chose the arrangement, and but for magnetic metals and some other magnets set the film's thinning and inner displacements and each slab's far face, which DFT holds as they are. r²SCAN+rVV10 in our DFT code (PAW, 480 eV, dipole correction) relaxed up to 6 Å on each side of the interface, and the same atoms of each slab alone, for up to three pairs of endings. The values are those of the pair with the highest work of separation less the cost of its two cuts, which is the potential's less what the bare slabs gain in DFT. Band edges are those of the unstrained bulk crystals in HSE06, plus any spin–orbit shift, lined up by the atoms' potentials in each slab's middle, and followed to the interface along any field there. The spin–orbit shifts of Bi₂SiO₅ are HSE06's own, on that build. They're how far the whole zone's edges move, against the mean potential, when the coupling is turned on. The spin–orbit shifts of BaSrTi₂O₆ are from r²SCAN in VASP.", "check_against_measurements": {"summary": "The valence offsets were compared with published measurements on 103 pairs, whatever face was measured, and the conduction offsets on 40, many of them derived from measured gaps. They were 0.91 and 0.93 eV off (root mean square). Half of the valence offsets were within 0.38 eV, but 19 missed by over 1 eV, and the worst by 3.9 eV. Sorted afterwards, those with a face that is said to be made neutral by a partly filled plane, or with a warning of a field, did no better than predicting no change, and those with a gap of over 6 eV were about 1.2 eV off. The work and the dipole are unchecked. About a fifth of the library was added after this comparison: most of its magnets, ordered alloys and semimetals, every crystal of over 24 atoms, and those with Pr, Nd or a noble gas.", "properties": {"valence offset": {"bar": "missed, with a mean error in a change of 0.92 eV, against a bar of 0.35 and 1.76 for predicting no change", "least_change_taken_as_resolved": "0.95 eV"}, "conduction offset": {"bar": "missed, with a mean error in a change of 0.70 eV, against a bar of 0.35 and 1.42 for predicting no change", "least_change_taken_as_resolved": "0.95 eV"}}}, "known_limit": "Our DFT code often warns that a k-mesh, which is shifted off Γ, lacks the crystal's symmetry. For 107 bulk crystals with that warning, the HSE06 gaps were within 0.1 eV of VASP's. Its effect on the slabs is untested.", "warnings": ["BaSrTi₂O₆ is a small ordered cell, which stands for a crystal whose mixed atoms are usually disordered. Its gap and band edges may differ from a random one's by a few tenths of an eV.", "Nothing tests how far the two crystals would react in time, or whether this interface could be grown. Other faces, endings or oxygen contents can give very different values."], "caution": "Some of these results are doubtful; see the notes after them.", "substrate": {"formula": "Bi2SiO5", "space_group": "Cmc2_1", "lattice_lengths_A": [15.134, 5.467, 5.31], "face": "(110)", "cells_in_the_ending": 1, "outer_planes_before_relaxing": "BiO, O₃ at 1.0 Å, Si at 1.4 Å, Bi at 1.7 Å", "on_the_relaxed_bare_face": "each element's outermost atom lies at a depth of 0.0 Å for Bi, 0.5 Å for O and 1.8 Å for Si", "hse06_gap_eV": 3.65, "r2scan_rvv10_gap_without_spin_orbit_coupling_eV": 3.26, "spin_orbit_coupling_included": true, "bare_ionisation_energy_eV": 5.96, "bare_electron_affinity_eV": 2.31}, "film": {"formula": "BaSrTi2O6", "space_group": "I4mm", "lattice_lengths_A": [5.577, 5.577, 7.928], "face": "(100)", "cells_in_the_ending": 1, "outer_planes_before_relaxing": "O₂, BaSrTi₂O₂ at 1.4 Å, O₄ at 2.8 Å (the cut goes through a plane of O₄, and leaves it partly filled, with O₂)", "on_the_relaxed_bare_face": "each element's outermost atom lies at a depth of 0.0 Å for O, 0.8 Å for Ba, 1.1 Å for Sr and 1.2 Å for Ti", "note": "The lattice lengths are the unstrained crystal's, and the bare levels the strained film's.", "hse06_gap_eV": 3.31, "r2scan_rvv10_gap_without_spin_orbit_coupling_eV": 2.23, "spin_orbit_coupling_included": true, "bare_ionisation_energy_eV": 7.01, "bare_electron_affinity_eV": 3.71}, "fit": "1 cell of BaSrTi₂O₆(100) on 1 of Bi₂SiO₅(110), with [010] along [001], in 42.7 Å² and 134 atoms; the film is strained by +1.5% and −4.8% in the plane and +1.1% along its normal", "values": {"valence_offset_eV": -0.6, "conduction_offset_eV": -0.95, "work_of_separation_J_per_m2": 1.15, "shortest_distance_across_A": 2.1, "interface_dipole_eV": 0.45, "alignment": "staggered (type II), with the lower conduction edge in BaSrTi₂O₆ and the higher valence edge in Bi₂SiO₅"}, "standard_errors": {}, "definitions": {"valence_offset_eV": "The film's valence edge less the substrate's.", "conduction_offset_eV": "The film's conduction edge less the substrate's.", "work_of_separation_J_per_m2": "The energy to part the interface into two relaxed slabs, with the film still strained.", "shortest_distance_across_A": "The shortest distance between an atom of the substrate and one of the film.", "interface_dipole_eV": "How far joining raises the film's levels against the substrate's, from where a common vacuum level puts them."}, "search": ["the learned potential PET-MAD, with D3's dispersion, relaxed 32 placings, and has a work of separation of 1.19 J/m² for this one", "Bi₂SiO₅ ends, before relaxing and in one cell of its face, in BiO, O₃ at 1.0 Å, Si at 1.4 Å, Bi at 1.7 Å", "BaSrTi₂O₆ ends, before relaxing and in one cell of its face, in O₂, BaSrTi₂O₂ at 1.4 Å, O₄ at 2.8 Å (the cut goes through a plane of O₄, and leaves it partly filled, with O₂)", "BaSrTi₂O₆'s indices are on its ordered cell's axes, and its (100) is the (110) face of its parent perovskite"], "other_endings": [], "bonding": "shortest distance across 2.10 Å (Ti–O, the film's atom first); contacts within 1.17 times their covalent radii and 0.7 Å of both atoms' shortest: Ti–O 2.3 per nm² at 2.10 Å, O–Bi 7.0 per nm² at 2.15–2.46 Å, Sr–O 2.3 per nm² at 2.52 Å, Ba–O 4.7 per nm² at 2.60–2.66 Å", "structure": {"cell_A": [[5.31, 0.0, 0.0], [0.0, 8.046, 0.0], [0.0, 0.0, 53.76]], "symbols": "Bi O O O O Si Bi O O Bi Si O O O O Bi Bi O O O O Si Bi O O Bi Si O O O O Bi Bi O O O O Si Bi O O Bi Si O O O O Bi Bi O O O O Si Bi O O Bi Si O O O O Bi O O Ba Sr Ti Ti O O O O O O Ba Sr Ti Ti O O O O O O Ba Sr Ti Ti O O O O O O Ba Sr Ti Ti O O O O O O Ba Sr Ti Ti O O O O O O Ba Sr Ti Ti O O O O O O Ba Sr Ti Ti O O O O", "substrate_atoms": 64, "positions_from_the_learned_potential_A": [[4.85, 4.35, 6.71], [3.32, 5.76, 7.2], [3.7, 2.76, 7.3], [0.66, 3.65, 8.31], [3.2, 0.24, 8.33], [3.05, 6.72, 8.47], [5.04, 1.54, 8.5], [1.51, 6.43, 9.04], [4.14, 6.16, 9.6], [2.44, 3.78, 9.82], [0.35, 6.21, 10.21], [0.7, 4.8, 10.89], [4.1, 2.15, 10.31], [1.43, 2.04, 10.5], [0.42, 7.44, 11.23], [2.65, 0.34, 11.38], [5.3, 2.79, 12.06], [3.05, 3.94, 12.13], [4.11, 1.1, 12.94], [1.45, 1.06, 13.04], [3.05, 6.56, 13.07], [2.94, 4.98, 13.36], [0.02, 7.51, 13.69], [1.52, 4.69, 14.16], [4.18, 4.6, 14.4], [2.68, 1.78, 14.86], [0.28, 4.31, 15.2], [0.39, 2.73, 15.48], [4.11, 0.18, 15.52], [1.45, 0.14, 15.62], [0.39, 5.34, 16.43], [2.68, 6.47, 16.56], [0.02, 0.96, 17.14], [3.05, 2.09, 17.27], [4.11, 7.29, 18.08], [1.45, 7.25, 18.18], [3.05, 4.7, 18.22], [2.94, 3.12, 18.5], [0.02, 5.65, 18.84], [1.52, 2.83, 19.3], [4.18, 2.74, 19.54], [2.68, 7.97, 20.01], [0.28, 2.45, 20.34], [0.39, 0.87, 20.63], [4.11, 6.37, 20.66], [1.45, 6.33, 20.76], [0.38, 3.51, 21.55], [2.72, 4.67, 21.77], [0.03, 7.15, 22.29], [3.04, 0.12, 22.41], [4.27, 5.4, 23.12], [1.61, 5.32, 23.58], [3.19, 2.72, 23.28], [3.02, 1.16, 23.63], [0.06, 3.73, 23.84], [1.66, 0.96, 24.55], [4.31, 0.74, 24.59], [2.73, 6.05, 25.59], [0.37, 0.54, 25.51], [0.52, 7.02, 25.87], [4.19, 4.38, 25.55], [2.04, 4.58, 27.23], [0.21, 1.56, 26.75], [3.34, 2.73, 26.65], [1.35, 3.95, 47.05], [4.34, 0.19, 47.04], [0.2, 6.07, 46.19], [0.18, 2.05, 45.9], [3.05, 0.01, 45.85], [2.64, 4.0, 45.86], [2.83, 6.12, 45.99], [2.86, 2.09, 45.86], [4.03, 8.02, 44.34], [1.33, 0.1, 44.7], [1.66, 4.14, 44.36], [4.34, 4.12, 44.68], [2.84, 2.02, 43.08], [2.87, 6.01, 43.1], [0.16, 3.99, 43.14], [0.24, 7.97, 43.14], [0.18, 2.12, 43.15], [0.23, 6.12, 43.12], [1.53, 4.1, 41.72], [4.18, 4.11, 41.72], [4.19, 0.08, 41.71], [1.52, 0.08, 41.71], [0.2, 6.04, 40.3], [0.2, 1.98, 40.3], [2.86, 7.99, 40.3], [2.86, 3.96, 40.3], [2.86, 6.14, 40.3], [2.86, 2.11, 40.3], [4.19, 0.08, 38.9], [1.52, 0.08, 38.9], [1.53, 4.1, 38.89], [4.18, 4.1, 38.89], [2.86, 2.01, 37.48], [2.86, 6.01, 37.48], [0.2, 3.97, 37.48], [0.2, 7.99, 37.48], [0.2, 2.12, 37.48], [0.2, 6.14, 37.48], [1.53, 4.1, 36.08], [4.18, 4.11, 36.08], [4.19, 0.08, 36.07], [1.52, 0.08, 36.06], [0.2, 6.04, 34.66], [0.2, 1.98, 34.66], [2.86, 7.99, 34.66], [2.86, 3.96, 34.66], [2.86, 6.14, 34.66], [2.86, 2.11, 34.66], [4.16, 0.06, 33.21], [1.52, 0.05, 33.24], [1.6, 4.15, 33.19], [4.26, 4.08, 33.36], [2.85, 2.03, 31.88], [2.85, 6.03, 31.92], [0.18, 4.0, 31.84], [0.22, 7.96, 31.83], [0.22, 2.12, 31.9], [0.18, 6.13, 31.83], [1.35, 4.07, 30.3], [4.0, 4.05, 30.71], [4.3, 0.18, 30.29], [1.5, 0.05, 30.37], [0.21, 6.19, 28.32], [0.26, 2.13, 29.2], [2.89, 0.12, 29.13], [2.89, 4.33, 29.18], [2.93, 6.09, 29.4], [2.74, 2.02, 28.9], [3.09, 7.69, 27.42], [4.39, 3.87, 28.14]], "relaxed_positions_A": [[4.85, 4.35, 6.71], [3.32, 5.76, 7.2], [3.7, 2.76, 7.3], [0.66, 3.65, 8.31], [3.2, 0.24, 8.33], [3.05, 6.72, 8.47], [5.04, 1.54, 8.5], [1.51, 6.43, 9.04], [4.14, 6.16, 9.6], [2.44, 3.78, 9.82], [0.35, 6.21, 10.21], [0.7, 4.8, 10.89], [4.1, 2.15, 10.31], [1.43, 2.04, 10.5], [0.42, 7.44, 11.23], [2.65, 0.34, 11.38], [5.3, 2.79, 12.06], [3.05, 3.94, 12.13], [4.11, 1.1, 12.94], [1.45, 1.06, 13.04], [3.05, 6.56, 13.07], [2.94, 4.98, 13.36], [0.02, 7.51, 13.69], [1.52, 4.69, 14.16], [4.18, 4.6, 14.4], [2.68, 1.78, 14.86], [0.28, 4.31, 15.2], [0.39, 2.73, 15.48], [4.11, 0.18, 15.52], [1.45, 0.14, 15.62], [0.39, 5.34, 16.43], [2.68, 6.47, 16.56], [0.02, 0.96, 17.14], [3.05, 2.09, 17.27], [4.11, 7.29, 18.08], [1.45, 7.25, 18.18], [3.05, 4.7, 18.22], [2.94, 3.12, 18.5], [0.02, 5.65, 18.84], [1.52, 2.83, 19.3], [4.18, 2.74, 19.54], [2.68, 7.97, 20.01], [0.28, 2.45, 20.34], [0.39, 0.87, 20.63], [4.11, 6.37, 20.66], [1.45, 6.33, 20.76], [0.37, 3.5, 21.55], [2.72, 4.69, 21.76], [0.04, 7.15, 22.29], [3.03, 0.15, 22.4], [4.25, 5.41, 23.13], [1.59, 5.35, 23.53], [3.18, 2.74, 23.35], [3.0, 1.17, 23.64], [0.06, 3.76, 23.84], [1.63, 0.94, 24.53], [4.29, 0.7, 24.59], [2.74, 6.1, 25.57], [0.35, 0.54, 25.51], [0.52, 7.03, 25.9], [4.22, 4.44, 25.59], [2.05, 4.6, 27.23], [0.19, 1.59, 26.72], [3.36, 2.76, 26.61], [1.35, 3.96, 47.04], [4.33, 0.19, 47.02], [0.2, 6.08, 46.18], [0.17, 2.06, 45.88], [3.05, 0.02, 45.83], [2.64, 4.0, 45.84], [2.83, 6.13, 45.98], [2.86, 2.1, 45.84], [4.03, 8.02, 44.33], [1.33, 0.11, 44.68], [1.66, 4.15, 44.35], [4.34, 4.13, 44.67], [2.84, 2.02, 43.07], [2.87, 6.02, 43.09], [0.16, 4.0, 43.12], [0.24, 7.97, 43.12], [0.18, 2.13, 43.14], [0.23, 6.13, 43.1], [1.53, 4.11, 41.7], [4.18, 4.11, 41.71], [4.19, 0.08, 41.7], [1.52, 0.09, 41.69], [0.2, 6.04, 40.29], [0.2, 1.99, 40.29], [2.86, 8.0, 40.29], [2.86, 3.97, 40.29], [2.85, 6.15, 40.29], [2.86, 2.12, 40.29], [4.19, 0.08, 38.88], [1.52, 0.09, 38.88], [1.53, 4.11, 38.87], [4.18, 4.11, 38.87], [2.86, 2.02, 37.47], [2.86, 6.01, 37.47], [0.2, 3.97, 37.47], [0.2, 7.99, 37.47], [0.2, 2.12, 37.47], [0.2, 6.14, 37.47], [1.53, 4.11, 36.06], [4.18, 4.11, 36.06], [4.19, 0.08, 36.05], [1.52, 0.09, 36.05], [0.2, 6.04, 34.65], [0.2, 1.99, 34.65], [2.86, 8.0, 34.65], [2.86, 3.97, 34.65], [2.85, 6.15, 34.65], [2.86, 2.12, 34.65], [4.15, 0.06, 33.19], [1.51, 0.06, 33.23], [1.6, 4.15, 33.19], [4.25, 4.09, 33.34], [2.85, 2.04, 31.86], [2.85, 6.03, 31.91], [0.18, 4.0, 31.83], [0.22, 7.97, 31.82], [0.21, 2.12, 31.89], [0.18, 6.14, 31.82], [1.36, 4.05, 30.29], [4.0, 4.06, 30.69], [4.3, 0.18, 30.28], [1.5, 0.07, 30.36], [0.21, 6.18, 28.33], [0.26, 2.11, 29.19], [2.9, 0.12, 29.11], [2.88, 4.33, 29.15], [2.92, 6.09, 29.41], [2.74, 2.01, 28.87], [3.11, 7.66, 27.4], [4.39, 3.87, 28.14]], "largest_force_eV_per_A": 0.028}, "notes_on_the_results": {"warnings": ["In the slab of BaSrTi₂O₆, the elements' potentials have shifted from the bulk's by amounts that differ by 0.36 eV, and their mean places its edges.", "BaSrTi₂O₆'s bare levels, and so the dipole, are those of its partly filled plane, and may be far from a real surface's. So may the line-up, where the crystals hardly bond.", "The joined cell has rearranged, moving an atom of O in Bi₂SiO₅ by 1.5 Å and an atom of O in BaSrTi₂O₆ by 1.7 Å, and another search could end elsewhere.", "The comparison with measurements had no search of the whole zone, and took every spin–orbit shift from r²SCAN, so it doesn't test how the edges of Bi₂SiO₅ are found here."]}, "run_times": ["structure search with the learned potential PET-MAD and D3 (134 atoms): 470 s on 16 vCPUs (Intel Xeon).", "r²SCAN+rVV10 potentials and edges of a bulk crystal in our DFT code, 2 runs (10 to 16 atoms): 6 to 10 s each on 16 vCPUs (AMD EPYC).", "HSE06 band edges of a bulk crystal in our DFT code, 2 runs (10 to 16 atoms): 11 to 21 s each on 16 vCPUs (AMD EPYC).", "r²SCAN+rVV10 relaxation of a slab in our DFT code, 3 runs (64 to 134 atoms): 67 to 413 s each on 16 vCPUs (AMD EPYC, Intel Xeon).", "r²SCAN+rVV10 single point of a slab in our DFT code, 3 runs (64 to 134 atoms): 44 to 227 s each on 16 vCPUs (AMD EPYC, Intel Xeon).", "HSE06 band edges of Bi₂SiO₅, at listed points and over the zone, in our DFT code (16 atoms): 19 s on 16 vCPUs (AMD EPYC).", "HSE06 band edges of Bi₂SiO₅ over the zone, without and with spin–orbit coupling, each started from r²SCAN, in our DFT code (16 atoms): 125 s on 16 vCPUs (Intel Xeon).", "HSE06 band edges of BaSrTi₂O₆, at listed points and over the zone, in our DFT code (10 atoms): 16 s on 16 vCPUs (AMD EPYC)."]}